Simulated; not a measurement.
{"formula": "Fe3Al4", "space_group": "C2/m", "property": "orbital make-up of the electronic states", "method": {"name": "r²SCAN, with Löwdin's projections of the states", "program": "our DFT code", "known_error": "In our tests on 61 crystals, our DFT code and VASP agreed within 0.05 eV on a centre and 1 point on a share nine times in ten, but another choice of orbitals often changes a share by 10 to 60% of itself, and typically moves a centre by 0.1 eV, or by 0.3 for an early metal's d and 0.7 for a metal's p."}, "notes": ["Our DFT code projects the states on free atoms' orbitals, made orthogonal by Löwdin's method, and our own script averages over energy, so counts and shares are approximate.", "A shell's centre is the mean energy of the middle 80% of its filled states, over all its element's atoms, and its marks are the means around their 10% and 90% points. Its count includes its share of the bonds, so a formally empty shell has one too.", "Energies are from the Fermi level, and states are counted down to −12 eV, or −17 for Al 3p. A shell may have gaps between its marks, so its centre is a mean and needn't be a level. Weight in a distant band can pull a mark far out, and the centre too.", "Densities of states are of both spins, and are converged to about 5%, except beside narrow peaks and in dips. Those at the Fermi level are averaged over about 0.1 eV, so beside a steep edge they take in its tail.", "The rest of the states lies in shells that aren't named, such as most elements' outer s, or in no orbital, as between the atoms. Most metals' empty p shells aren't projected on, so their neighbours' counts and shares take in part of that weight.", "The remaining notes are on the crystal's structure and ground state.", "r²SCAN can give a metal moments that are too large, or that the real one lacks, and can choose the wrong order."], "caution": "The crystal's structure or ground state is in some doubt; see the notes after the results.", "structure": {"cell": {"a": 10.154, "b": 7.55, "c": 7.694, "beta": 106.46}, "sites": [["Fe", "2a", 0, 0, 0], ["Fe", "4i", 0.218, 0, 0.6437], ["Fe", "4i", 0.4873, 0, 0.3011], ["Fe", "8j", 0.1311, 0.2031, 0.843], ["Al", "4i", 0.0449, 0, 0.3488], ["Al", "4i", 0.2625, 0, 0.0814], ["Al", "8j", 0.1119, 0.299, 0.1508], ["Al", "8j", 0.1458, 0.319, 0.5425]], "relaxed_in": "r²SCAN", "starting_structure": "a guess, made by putting other elements into another crystal's structure, and relaxing or resizing it with learned potentials"}, "values": {"filled_shells": {"Fe 3d": {"electrons_per_atom": 6.9, "centre_eV": -2.53, "lower_mark_eV": -4.4, "upper_mark_eV": -0.9}, "Al 3p": {"electrons_per_atom": 2.3, "centre_eV": -3.91, "lower_mark_eV": -7.9, "upper_mark_eV": -1.0}}, "states_at_the_fermi_level_per_eV_per_atom": 0.28, "mean_states_per_eV_per_atom_in_ranges_from_the_fermi_level": {"−1.5 to 0 eV": 0.63, "−0.3 to 0 eV": 0.37, "0 to 0.3 eV": 0.29, "0 to 1.5 eV": 0.55}, "shares_at_the_fermi_level_percent": {"Fe 3d": 61, "Al 3p": 28, "the rest": 11}, "states_at_the_fermi_level_per_eV_per_atom_of_its_element": {"Fe 3d": 0.4, "Al 3p": 0.14}}, "ground_state": {"method": "r²SCAN", "program": "our DFT code", "energy_above_hull_meV_per_atom": 0, "magnetic_order": "antiferromagnetic", "kind_of_order_is_decided_in_this_method": false}, "notes_on_the_results": {"notes": ["Within 1.5 eV of the Fermi level the density of states, per eV and atom and averaged over about 0.1 eV, is highest (1.25) at the lower end of that range. Within 1.5 eV of the Fermi level it is lowest (0.28) at +0.10 eV.", "The remaining notes are on the crystal's structure and ground state.", "The magnetic order is undecided, since the lowest states are too close to rank with confidence."]}, "run_times": {"this_property": ["Our DFT code, r²SCAN single point with density of states (42 atoms, 6×6×6 k-mesh, 11×11×11 k-mesh for the density of states, spin-polarised): 8.3 min on 16 vCPUs (AMD EPYC)."]}}